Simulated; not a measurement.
{"formula": "LaPt3Ga5", "space_group": "Pnma", "property": "Bader charges", "method": {"name": "r²SCAN, with Bader's analysis of the density", "program": "our DFT code", "known_error": "In our tests on over 100 crystals, our DFT code's and VASP's mean charges of an element differed by 0.01 e in the median, and by about 0.3 e at most, in perchlorates, where our DFT code's match a calculation with all the electrons."}, "notes": ["Sites are numbered by element in the order of the structure's list, and are given only where an element's atoms differ by 0.05 e or more.", "A Bader charge is not an oxidation state: in a salt it's usually smaller, and in an alloy it also counts how the atoms share the space.", "Our own script averages the atoms' charges, and gives any maximum of the density on a bond between two like atoms of a non-metal or metalloid to those atoms.", "Electrons between the atoms, as in an electride, count as an atom's unless the density has a maximum there.", "The values leave out spin–orbit coupling."], "values": {"mean_charges_e": {"La": 1.64, "Pt": -1.4, "Ga": 0.51}, "charges_of_unlike_sites_e": {"Pt1": -1.5, "Pt2": -1.33, "Pt3": -1.38, "Ga1": 0.56, "Ga2": 0.63, "Ga3": 0.46, "Ga4": 0.42, "Ga5": 0.49}, "mean_basin_volumes_Å3": {"La": 21.3, "Pt": 23.2, "Ga": 13.8}}, "structure": {"cell": {"a": 20.952, "b": 4.151, "c": 7.359}, "sites": [["La", "4c", 0.1417, 0.25, 0.1179], ["Pt", "4c", 0.2356, 0.25, 0.6156], ["Pt", "4c", 0.4151, 0.25, 0.9265], ["Pt", "4c", 0.4264, 0.25, 0.3349], ["Ga", "4c", 0.0176, 0.25, 0.3851], ["Ga", "4c", 0.116, 0.25, 0.6501], ["Ga", "4c", 0.293, 0.25, 0.9216], ["Ga", "4c", 0.2993, 0.25, 0.3161], ["Ga", "4c", 0.49, 0.25, 0.6298]], "relaxed_in": "r²SCAN", "starting_structure": "a guess, made by putting other elements into another crystal's structure, and relaxing or resizing it with learned potentials"}, "ground_state": {"method": "r²SCAN", "program": "our DFT code", "energy_above_hull_meV_per_atom": 0, "magnetic_order": "none"}, "run_times": {"this_property": ["Our DFT code, r²SCAN single point with Bader charges (36 atoms, 144 k-points): 57 s on 16 vCPUs (AMD EPYC)."]}}